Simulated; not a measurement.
{"material": "Al5W", "structure_type": "space group P6_322", "space_group": "P6_322 (182)", "method": "Plane-wave PAW DFT, on a perfect, fully ordered crystal. r²SCAN, PBEsol and RPBE each relaxed it at 0 K within its space group, and searched its primitive cell for a lower electronic or magnetic state. Each keeps its own lattice. The main method is r²SCAN, whose lattice and moments any further method takes, with no such search. Spin–orbit coupling is left out unless it's named. The values are thermal means at 295 K over the interpolated bands' Fermi surface, of both spins. ρλ is the resistivity times the mean free path if every state has the same path, and at equal specularity and reflection a lower one usually means that walls and grain boundaries cost less. Its mean is that of the mean conductivity. The ballistic conductance is per area of the named plane. Sheets are counted in the double-zone scheme where the space group sticks bands together. These values have no lab check of their own.", "conventional_cell_by_method": {"r²SCAN": {"a_A": 4.8692, "c_A": 8.8337}, "PBEsol": {"a_A": 4.8751, "c_A": 8.829}, "RPBE": {"a_A": 4.9389, "c_A": 8.9398}}, "primitive_cell_in_r²SCAN": {"vectors_A": [[4.8692, 0.0, 0.0], [-2.4346, 4.2169, 0.0], [0.0, 0.0, 8.8337]], "fractional_sites": [["Al", 0.0, 0.0, 0.75], ["Al", 0.0, 0.0, 0.25], ["Al", 0.3333, 0.6667, 0.75], ["Al", 0.6667, 0.3333, 0.25], ["Al", 0.3373, 0.3373, 0.0], ["Al", 0.0, 0.3373, 0.5], ["Al", 0.3373, 0.0, 0.5], ["Al", 0.6627, 0.0, 0.0], ["Al", 0.0, 0.6627, 0.0], ["Al", 0.6627, 0.6627, 0.5], ["W", 0.3333, 0.6667, 0.25], ["W", 0.6667, 0.3333, 0.75]]}, "by_method": {"r²SCAN": {"rho_lambda_1e-16_ohm_m2": {"along a": 22.9, "along c": 29.1, "mean": 24.6}, "ballistic_conductance_1e15_S_m2": {"(0001)": 0.281, "(10-10)": 0.319, "(11-20)": 0.325, "(10-11)": 0.306, "mean over all planes": 0.305}, "area_of_both_spins_per_A2": 12.4, "mean_speed_1e5_m_s": 8.21, "states_per_eV_and_atom": 0.153}, "PBEsol": {"rho_lambda_1e-16_ohm_m2": {"along a": 22.7, "along c": 30.0, "mean": 24.7}, "ballistic_conductance_1e15_S_m2": {"(0001)": 0.276, "(10-10)": 0.32, "(11-20)": 0.326, "(10-11)": 0.307, "mean over all planes": 0.304}, "area_of_both_spins_per_A2": 12.4, "mean_speed_1e5_m_s": 7.76, "states_per_eV_and_atom": 0.161}, "RPBE": {"rho_lambda_1e-16_ohm_m2": {"along a": 23.2, "along c": 31.4, "mean": 25.4}, "ballistic_conductance_1e15_S_m2": {"(0001)": 0.266, "(10-10)": 0.312, "(11-20)": 0.319, "(10-11)": 0.299, "mean over all planes": 0.295}, "area_of_both_spins_per_A2": 12.0, "mean_speed_1e5_m_s": 7.63, "states_per_eV_and_atom": 0.165}, "r²SCAN with spin–orbit coupling": {"rho_lambda_1e-16_ohm_m2": {"along a": 22.6, "along c": 30.6, "mean": 24.7}, "ballistic_conductance_1e15_S_m2": {"(0001)": 0.273, "(10-10)": 0.321, "(11-20)": 0.328, "(10-11)": 0.307, "mean over all planes": 0.303}, "area_of_both_spins_per_A2": 12.4, "mean_speed_1e5_m_s": 8.1, "states_per_eV_and_atom": 0.153}, "LAK": {"rho_lambda_1e-16_ohm_m2": {"along a": 22.5, "along c": 28.7, "mean": 24.2}, "ballistic_conductance_1e15_S_m2": {"(0001)": 0.284, "(10-10)": 0.324, "(11-20)": 0.331, "(10-11)": 0.311, "mean over all planes": 0.31}, "area_of_both_spins_per_A2": 12.6, "mean_speed_1e5_m_s": 8.42, "states_per_eV_and_atom": 0.154}, "TASK": {"rho_lambda_1e-16_ohm_m2": {"along a": 24.4, "along c": 27.9, "mean": 25.4}, "ballistic_conductance_1e15_S_m2": {"(0001)": 0.284, "(10-10)": 0.304, "(11-20)": 0.309, "(10-11)": 0.293, "mean over all planes": 0.295}, "area_of_both_spins_per_A2": 12.0, "mean_speed_1e5_m_s": 8.84, "states_per_eV_and_atom": 0.133}, "HSE06": {"rho_lambda_1e-16_ohm_m2": {"along a": 23.4, "along c": 30.2, "mean": 25.3}, "ballistic_conductance_1e15_S_m2": {"(0001)": 0.273, "(10-10)": 0.311, "(11-20)": 0.317, "(10-11)": 0.298, "mean over all planes": 0.296}, "area_of_both_spins_per_A2": 12.1, "mean_speed_1e5_m_s": 9.24, "states_per_eV_and_atom": 0.131}}, "mean_rho_lambda": {"range_across_methods_as_percent_of_their_mean": 4.8, "over_copper's_in_the_same_functional": {"r²SCAN": 3.75, "PBEsol": 3.79, "RPBE": 3.67, "r²SCAN with spin–orbit coupling": 3.76, "LAK": 3.68, "TASK": 3.87, "HSE06": 3.85}}, "sheets_in_r²SCAN_at_0_K_with_at_least_1_percent_of_the_area": [{"copies": 1, "form": "open", "percent_of_the_area": 93.0, "mean_speed_1e5_m_s": 8.41}, {"copies": 1, "form": "closed, around electrons", "percent_of_the_area": 3.8, "mean_speed_1e5_m_s": 2.19}, {"copies": 2, "form": "closed, around electrons", "percent_of_the_area": 2.7, "mean_speed_1e5_m_s": 9.39}], "percent_of_the_projected_states_within_0.1_eV_of_the_Fermi_level_in_r²SCAN": {"Al s": 12, "Al p": 42, "Al d": 4, "W p": 1, "W d": 41}, "run_times": ["r²SCAN relaxation of the crystal, with a search for lower electronic states, in the DFT code (12 atoms): 76 s on 16 vCPUs (AMD EPYC).", "PBEsol relaxation of the crystal, with a search for lower electronic states, in the DFT code (12 atoms): 47 s on 32 vCPUs (AMD EPYC).", "RPBE relaxation of the crystal, with a search for lower electronic states, in the DFT code (12 atoms): 48 s on 32 vCPUs (AMD EPYC).", "r²SCAN Fermi surface, in the DFT code (12 atoms): 43 s on 16 vCPUs (Intel Xeon).", "PBEsol Fermi surface, in the DFT code (12 atoms): 16 s on 16 vCPUs (AMD EPYC).", "RPBE Fermi surface, in the DFT code (12 atoms): 9 s on 16 vCPUs (AMD EPYC).", "r²SCAN with spin–orbit coupling Fermi surface, in the DFT code (12 atoms): 49 s on 16 vCPUs (AMD EPYC).", "LAK Fermi surface, in the DFT code (12 atoms): 22 s on 16 vCPUs (AMD EPYC).", "TASK Fermi surface, in the DFT code (12 atoms): 18 s on 16 vCPUs (AMD EPYC).", "HSE06 Fermi surface, in the DFT code (12 atoms): 53 s on 16 vCPUs (AMD EPYC)."]}